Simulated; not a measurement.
{"formula": "KCeAgS3", "space_group": "Cmcm", "property": "Bader charges", "method": {"name": "r²SCAN+rVV10, with Bader's analysis of the density", "program": "our DFT code", "known_error": "In our tests on over 100 crystals, our DFT code's and VASP's mean charges of an element differed by 0.01 e in the median, and by about 0.3 e at most, in perchlorates, where our DFT code's match a calculation with all the electrons."}, "notes": ["A Bader charge is not an oxidation state: in a salt it's usually smaller, and in an alloy it also counts how the atoms share the space.", "Our own script averages the atoms' charges, and gives any maximum of the density on a bond between two like atoms of a non-metal or metalloid to those atoms.", "The remaining notes are on the crystal's structure and ground state.", "r²SCAN leaves the 4f electron of trivalent Ce at the Fermi level, which can make an insulator a metal. A partly filled 4f shell has several states in r²SCAN, and a calculation can end in one that is up to 0.1 eV per atom above the lowest.", "r²SCAN+rVV10 puts Cu's and Ag's filled d levels too high, so such a compound's gap is typically 0.6 to 1.1 eV too narrow, and can close."], "caution": "The crystal's structure or ground state is in some doubt; see the notes after the results.", "values": {"mean_charges_e": {"K": 0.84, "Ag": 0.28, "Ce": 1.93, "S": -1.02}, "mean_basin_volumes_Å3": {"K": 21.1, "Ag": 19.6, "Ce": 18.4, "S": 29.8}}, "structure": {"cell": {"a": 4.123, "b": 13.677, "c": 10.521}, "sites": [["K", "4c", 0, 0.2584, 0.25], ["Ag", "4c", 0, 0.543, 0.25], ["Ce", "4a", 0, 0, 0], ["S", "4c", 0, 0.9342, 0.25], ["S", "8f", 0, 0.3708, 0.5439]], "relaxed_in": "r²SCAN+rVV10", "starting_structure": "a guess, made by putting other elements into another crystal's structure, and relaxing or resizing it with learned potentials"}, "ground_state": {"method": "r²SCAN+rVV10", "program": "our DFT code", "energy_above_hull_meV_per_atom": 0, "magnetic_order": "none"}, "notes_on_the_results": {"notes": ["The remaining notes are on the crystal's structure and ground state.", "Its Ce comes out tetravalent, with no moment, which is doubtful in a compound without N, O, F or Cl: in our tests Ce was trivalent in all 30 such compounds that had a gap and a measured structure, though most of their formulas ask for that. So the real crystal, if it exists, may have moments on Ce, and then a narrower gap or none, whatever the method's usual error."]}, "run_times": {"this_property": ["Our DFT code, r²SCAN+rVV10 single point with Bader charges (12 atoms, 144 k-points): 93 s on 4 vCPUs (Intel Xeon)."]}}